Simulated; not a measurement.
{"series": "Paramagnetic pairs with F on a site of O in hexagonal La₂O₃, at the charge +1", "what_changes": "its partner (a small v is a vacancy)", "about": "These values are gathered from the members' own records, and the series may have further members that aren't given here. A pair of members is compared in the methods that have both. The methods disagree on it if two put it in opposite orders, each by more than any stated margin, and it's otherwise too close to tell if one is within that margin. Signs are counted likewise. A percentage is null where the mean size is within the margin. Agreement between methods doesn't show that they're right.", "quantities": [{"quantity": "the principal hyperfine coupling of ¹³⁹La, for the shell and along the axis where it's largest in HSE06, in MHz", "methods_and_checks": ["These are calculated by DFT in VASP, in HSE06, a dielectric-dependent PBE0, r²SCAN and PBEsol, all at HSE06's static structure, with no spin–orbit coupling. Even in the hybrids, a small isotropic part can be off by tens of per cent or more for that reason, as each record's tests on radicals show. Each cell has one k-point. For the same spin density a coupling goes as 1/S. Against measured couplings, HSE06's median error in size was 7% for nuclei other than transition-metal guests' own, which passed our check, and 39% for those, which missed it: d³ and d⁵ ions were too small, and the d⁷ and d⁸ ions of Co, Ni and Cu too large."], "members": [{"member": "Ge_La, S = 1/2", "note": "on site 1 of O's 2 kinds (6 La at a mean 2.73 Å in the crystal); never the lowest charge", "HSE06": 18.5, "DD-PBE0": 18.9, "r²SCAN": 19.0, "PBEsol": 23.5}, {"member": "Hf_La, S = 1/2", "note": "on site 1 of O's 2 kinds (6 La at a mean 2.73 Å in the crystal); its spin is spread widely", "HSE06": 62.8}, {"member": "Si_La, S = 1/2", "note": "on site 1 of O's 2 kinds (6 La at a mean 2.73 Å in the crystal); never the lowest charge; its spin is spread widely"}, {"member": "Sr_La, S = 1/2", "note": "on site 1 of O's 2 kinds (6 La at a mean 2.73 Å in the crystal); perhaps not the lowest state", "HSE06": -30.5, "DD-PBE0": -31.6, "r²SCAN": -28.6, "PBEsol": -27.1}, {"member": "Zr_La, S = 1/2", "note": "on site 1 of O's 2 kinds (6 La at a mean 2.73 Å in the crystal); a small coupling of Zr is rough; the PAW file's error in its metal's a is large", "HSE06": 51.2, "DD-PBE0": 51.5, "r²SCAN": 47.5, "PBEsol": 52.2}]}, {"quantity": "the principal hyperfine coupling of ¹⁷O, for the shell and along the axis where it's largest in HSE06, in MHz", "methods_and_checks": ["These are calculated by DFT in VASP, in HSE06, a dielectric-dependent PBE0, r²SCAN and PBEsol, all at HSE06's static structure, with no spin–orbit coupling. Even in the hybrids, a small isotropic part can be off by tens of per cent or more for that reason, as each record's tests on radicals show. Each cell has one k-point. For the same spin density a coupling goes as 1/S. Against measured couplings, HSE06's median error in size was 7% for nuclei other than transition-metal guests' own, which passed our check, and 39% for those, which missed it: d³ and d⁵ ions were too small, and the d⁷ and d⁸ ions of Co, Ni and Cu too large."], "members": [{"member": "Ge_La, S = 1/2", "note": "on site 1 of O's 2 kinds (6 La at a mean 2.73 Å in the crystal); never the lowest charge", "HSE06": -146.0, "DD-PBE0": -145.0, "r²SCAN": -147.0, "PBEsol": -131.0}, {"member": "Hf_La, S = 1/2", "note": "on site 1 of O's 2 kinds (6 La at a mean 2.73 Å in the crystal); its spin is spread widely", "HSE06": -11.3}, {"member": "Si_La, S = 1/2", "note": "on site 1 of O's 2 kinds (6 La at a mean 2.73 Å in the crystal); never the lowest charge; its spin is spread widely", "HSE06": -11.2}, {"member": "Sr_La, S = 1/2", "note": "on site 1 of O's 2 kinds (6 La at a mean 2.73 Å in the crystal); perhaps not the lowest state", "HSE06": -280.0, "DD-PBE0": -276.0, "r²SCAN": -276.0, "PBEsol": -144.0}, {"member": "Zr_La, S = 1/2", "note": "on site 1 of O's 2 kinds (6 La at a mean 2.73 Å in the crystal); a small coupling of Zr is rough; the PAW file's error in its metal's a is large", "HSE06": -19.1, "DD-PBE0": -19.0, "r²SCAN": -21.7, "PBEsol": -13.8}]}]}